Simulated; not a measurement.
{"material": "Fm-3m CaF₂(111) on Fm-3m CeO₂(111)", "family": "junctions of semiconductors and insulators", "design": {"substrate": "CeO2", "film": "CaF2", "fit": 1}, "method": "One abrupt interface between two stoichiometric slabs in vacuum, at 0 K, with the film strained to the substrate. Each crystal was relaxed beforehand in r²SCAN+rVV10 in VASP. The learned potential PET-MAD ranked its faces and endings, and with D3 chose the arrangement, and but for a ferromagnet set the film's thinning and inner displacements and each slab's far face, which DFT holds as they are. r²SCAN+rVV10 in our DFT code (PAW, 480 eV, dipole correction) relaxed up to 6 Å on each side of the interface, and the same atoms of each slab alone, for up to three pairs of endings. The values are those of the pair with the highest work of separation less what its two cuts cost in the potential. Band edges are those of the unstrained bulk crystals in HSE06, plus any spin–orbit shift from r²SCAN in VASP, lined up by the atoms' potentials in each slab's middle, and followed to the interface along any field there.", "check_against_measurements": {"summary": "The valence offsets were compared with published measurements on 103 pairs, whatever face was measured, and the conduction offsets on 40, many of them derived from measured gaps. They were 0.91 and 0.93 eV off (root mean square). Half of the valence offsets were within 0.38 eV, but 19 missed by over 1 eV, and the worst by 3.9 eV. Sorted afterwards, those with a face that is said to be made neutral by a partly filled plane, or with a warning of a field, did no better than predicting no change, and those with a gap of over 6 eV were about 1.2 eV off. The work and the dipole are unchecked. About a fifth of the library was added after this comparison: most of its magnets, ordered alloys and semimetals, every crystal of over 24 atoms, and those with Pr, Nd or a noble gas.", "properties": {"valence offset": {"bar": "missed, with a mean error in a change of 0.92 eV, against a bar of 0.35 and 1.76 for predicting no change", "least_change_taken_as_resolved": "0.95 eV"}, "conduction offset": {"bar": "missed, with a mean error in a change of 0.70 eV, against a bar of 0.35 and 1.42 for predicting no change", "least_change_taken_as_resolved": "0.95 eV"}}}, "known_limit": "Our DFT code often warns that a k-mesh, which is shifted off Γ, lacks the crystal's symmetry. For 107 bulk crystals with that warning, the HSE06 gaps were within 0.1 eV of VASP's. Its effect on the slabs is untested.", "warnings": ["Nothing tests whether the two crystals would react, or whether this interface could be grown. Other faces, endings or oxygen contents can give very different values."], "substrate": {"formula": "CeO2", "space_group": "Fm-3m", "lattice_lengths_A": [5.422, 5.422, 5.422], "face": "(111)", "cells_in_the_ending": 1, "outer_planes_before_relaxing": "O, Ce at 0.8 Å, O at 1.6 Å", "hse06_gap_eV": 3.48, "spin_orbit_coupling_included": true, "bare_ionisation_energy_eV": 7.22, "bare_electron_affinity_eV": 3.74}, "film": {"formula": "CaF2", "space_group": "Fm-3m", "lattice_lengths_A": [5.427, 5.427, 5.427], "face": "(111)", "cells_in_the_ending": 1, "outer_planes_before_relaxing": "F, Ca at 0.8 Å, F at 1.6 Å", "hse06_gap_eV": 9.49, "spin_orbit_coupling_included": false, "bare_ionisation_energy_eV": 9.66, "bare_electron_affinity_eV": 0.17}, "fit": "1 cell of CaF₂(111) on 1 of CeO₂(111), with [01-1] along [10-1], in 12.7 Å² and 36 atoms; the film is strained by −0.1% and −0.1% in the plane and +0.1% along its normal", "values": {"valence_offset_eV": -2.48, "conduction_offset_eV": 3.53, "work_of_separation_J_per_m2": 1.42, "shortest_distance_across_A": 2.41, "interface_dipole_eV": -0.03, "alignment": "straddling (type I), with the lower conduction edge in CeO₂ and the higher valence edge in CeO₂"}, "standard_errors": {}, "definitions": {"valence_offset_eV": "The film's valence edge less the substrate's.", "conduction_offset_eV": "The film's conduction edge less the substrate's.", "work_of_separation_J_per_m2": "The energy to part the interface into two relaxed slabs, with the film still strained.", "shortest_distance_across_A": "The shortest distance between an atom of the substrate and one of the film.", "interface_dipole_eV": "How far joining raises the film's levels against the substrate's, from where a common vacuum level puts them."}, "search": ["the learned potential PET-MAD, with D3's dispersion, relaxed 32 placings, and has a work of separation of 1.53 J/m² for this one", "CeO₂ ends, before relaxing and in one cell of its face, in O, Ce at 0.8 Å, O at 1.6 Å", "CaF₂ ends, before relaxing and in one cell of its face, in F, Ca at 0.8 Å, F at 1.6 Å"], "other_endings": [], "bonding": "shortest distance across 2.41 Å (Ca–O, the film's atom first); contacts within 1.17 times their covalent radii and 0.7 Å of both atoms' shortest: Ca–O 7.9 per nm² at 2.41 Å, F–Ce 7.9 per nm² at 2.45 Å", "structure": {"cell_A": [[3.834, 0.0, 0.0], [-1.917, 3.32, 0.0], [0.0, 0.0, 50.4]], "symbols": "O Ce O O Ce O O Ce O O Ce O O Ce O O Ce O F Ca F F Ca F F Ca F F Ca F F Ca F F Ca F", "substrate_atoms": 18, "positions_from_the_learned_potential_A": [[0.0, 0.0, 7.19], [1.92, 1.11, 7.94], [0.0, 2.21, 8.74], [1.92, 1.11, 10.26], [-0.0, 2.22, 11.06], [1.92, 3.32, 11.83], [0.0, 2.21, 13.39], [0.0, 0.0, 14.18], [1.92, 1.11, 14.96], [0.0, 0.0, 16.52], [1.92, 1.11, 17.31], [0.0, 2.21, 18.09], [1.92, 1.11, 19.64], [0.0, 2.21, 20.43], [1.92, 3.32, 21.2], [-0.0, 2.21, 22.74], [-0.0, 0.0, 23.54], [1.92, 1.11, 24.29], [1.92, 1.11, 43.21], [0.01, 0.0, 42.4], [0.01, 2.22, 41.61], [0.0, 0.0, 40.07], [0.0, 2.21, 39.28], [1.92, 1.11, 38.49], [0.0, 2.22, 36.92], [1.92, 1.11, 36.14], [0.0, 0.0, 35.35], [1.92, 1.11, 33.79], [0.0, 0.0, 33.0], [0.0, 2.22, 32.22], [0.0, 0.0, 30.63], [0.0, 2.21, 29.87], [1.92, 1.11, 29.06], [0.0, 2.21, 27.49], [1.92, 1.11, 26.73], [0.0, 0.0, 25.95]], "relaxed_positions_A": [[0.0, 0.0, 7.19], [1.92, 1.11, 7.94], [0.0, 2.21, 8.74], [1.92, 1.11, 10.26], [-0.0, 2.22, 11.06], [1.92, 3.32, 11.83], [0.0, 2.21, 13.39], [0.0, 0.0, 14.18], [1.92, 1.11, 14.96], [0.0, 0.0, 16.52], [1.92, 1.11, 17.31], [0.0, 2.21, 18.09], [1.92, 1.11, 19.65], [0.0, 2.21, 20.43], [1.92, 3.32, 21.22], [0.0, 2.21, 22.77], [0.0, 0.0, 23.55], [1.92, 1.11, 24.33], [1.92, 1.11, 43.21], [0.0, 0.0, 42.4], [0.0, 2.22, 41.61], [0.0, 0.0, 40.06], [0.0, 2.21, 39.28], [1.92, 1.11, 38.49], [0.0, 2.21, 36.92], [1.92, 1.11, 36.13], [0.0, 0.0, 35.35], [1.92, 1.11, 33.78], [0.0, 0.0, 33.0], [0.0, 2.21, 32.21], [0.0, 0.0, 30.65], [0.0, 2.21, 29.87], [1.92, 1.11, 29.09], [0.0, 2.21, 27.52], [1.92, 1.11, 26.74], [0.0, 0.0, 26.0]], "largest_force_eV_per_A": 0.016}, "run_times": ["structure search with the learned potential PET-MAD and D3 (36 atoms): 119 s on 16 vCPUs (AMD EPYC).", "r²SCAN+rVV10 potentials and edges of a bulk crystal in our DFT code (3 atoms): 14 s on 16 vCPUs (AMD EPYC).", "HSE06 band edges of a bulk crystal in our DFT code (3 atoms): 74 s on 16 vCPUs (AMD EPYC).", "r²SCAN+rVV10 potentials and edges of a bulk crystal in our DFT code (3 atoms): 9 s on 16 vCPUs (Intel Xeon).", "HSE06 band edges of a bulk crystal in our DFT code (3 atoms): 5 s on 16 vCPUs (Intel Xeon).", "r²SCAN+rVV10 relaxation of a slab in our DFT code, 2 runs (18 to 36 atoms): 63 to 266 s each on 16 vCPUs (AMD EPYC).", "r²SCAN+rVV10 single point of a slab in our DFT code, 2 runs (18 to 36 atoms): 61 to 284 s each on 16 vCPUs (Intel Xeon).", "r²SCAN+rVV10 relaxation of a slab in our DFT code (18 atoms): 43 s on 16 vCPUs (Intel Xeon).", "r²SCAN+rVV10 single point of a slab in our DFT code (18 atoms): 9 s on 16 vCPUs (AMD EPYC)."]}